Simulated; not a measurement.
{"property": "nucleation of a metal on a surface: a small cluster, flat against heaped", "metal": "Cu", "atoms": 6, "substrate": "Si(100)-(2×1), with one OH and one H on each dimer, and every OH on the same side of the row", "series": ["Cu clusters on Si(100)-(2×1), with one OH and one H on each dimer, and every OH on the same side of the row, by the number of atoms", "Clusters of 6 atoms on Si(100)-(2×1), with one OH and one H on each dimer, and every OH on the same side of the row, by the metal", "Clusters of 6 Cu atoms, by the substrate"], "slab": "The slab was cut from the bulk crystal, with 7 atomic layers and an H-capped back. The lowest 2 layers and their H are held. Its cell has 84 atoms.", "method": "Plane-wave PAW DFT, with a dipole correction, a 2×2 k-mesh shifted off Γ and 0.03 eV of Gaussian smearing, from which the energies are extrapolated to none. r²SCAN+rVV10 (cutoff 570 eV) chose the structures. PBEsol (510 eV) and rev-vdW-DF2 (510 eV) relaxed those again wherever they give a value, with no wider search. All are on r²SCAN+rVV10's lattice. HSE06+D3(BJ) (510 eV) gives single points on r²SCAN+rVV10's structures. In the DFT code each final energy had a search for lower electronic states with collinear spins, which doesn't try every magnetic order. There is no spin–orbit, zero-point or thermal term, and no vibrations were calculated. The free atom is in each method's lowest state, which needn't be the real atom's.", "search": "The learned potentials PET-MAD-S v1.6.0 and PET-OMat-S v1.0.0 (with D3) and a third one relaxed 598 random, grown and altered starts, some of them as deep as the lone adatom, and any that split or came within 4.3 Å of its periodic image was dropped. r²SCAN+rVV10 at 450 eV on a 1×1 k-mesh shifted off Γ began to relax 33 of their low structures, and went on with 11, of which 6 had the full settings. A potential also chose some of the relaxations' steps, but every structure here ends on DFT's own forces (at most 0.06 eV/Å, or 0.08 in the other relaxed methods).", "definitions": "A cluster is heaped if an atom sits on top of others, or stands over 1.2 Å above one and clearly further from the slab, so an upright one counts. Any other is called flat, and can be tilted, puckered or even three-dimensional. Either may be a saddle. One under which a bond of the slab has parted counts apart, as reacted. Reactions, alloying and defects weren't searched for. But for their difference, the energies are of the lower of flat and heaped, and a positive binding is a gain.", "known_errors": "This method missed our own marks against measurements. In r²SCAN+rVV10, dimers' binding on metals had a median error of 47% (0.09 eV; always guessing the measured median gives 34%), too strong in 6 of 14, with the right sign in 10 of 11 changes over 0.1 eV. Lone atoms' binding, nearly all on metals, had a median error of 26% (0.53 eV; always guessing the measured median gives 15%), too strong in 21 of 26, with the right sign in 48 of 62 changes over 0.1 eV. Whether the flat cluster of six is the lower gave the observed wetting in 50 of 59 pairs, and wrongly said 'wets' in 9 and 'does not wet' in 0, while guessing that metals alone are wetted gets 50. No nitride, silica or passivated face was among these. A search of twice the effort from another seed, on 25 random pairs of this sort, ended over 0.1 eV lower for 8 of 129 structures and as much higher for 1 (by at most 1.2 eV, or 11% of that one's binding against free atoms). It found 6 forms that the first hadn't, and missed 3. With a denser mesh (and a metal one layer thicker) or a wider sheet, the binding per atom of 12 clusters of four against free atoms moved by at most 0.09 eV (2%). Heaped less flat moved by at most 0.11 eV (10% of its mean size), but for one case whose new search missed the lowest heap, by 2.0 eV.", "doubts": ["Some of these results are doubtful; see the notes after them."], "note": "Its flat form's atoms differ in height by 1.8 Å, so that form isn't a level layer.", "energies_eV": {"heaped less flat, for the whole cluster (positive if flat is lower)": {"r²SCAN+rVV10": -0.13, "PBEsol": 0.03, "rev-vdW-DF2": -0.02, "HSE06+D3(BJ)": -0.01}, "binding per atom, against lone adatoms": {"r²SCAN+rVV10": 0.6, "PBEsol": 0.42, "rev-vdW-DF2": 0.67, "HSE06+D3(BJ)": 0.63}, "binding of the last atom, against a lone adatom": {"r²SCAN+rVV10": 0.82, "PBEsol": 0.66, "rev-vdW-DF2": 0.87}, "energy per atom over the bulk metal": {"r²SCAN+rVV10": 1.2, "PBEsol": 1.02, "rev-vdW-DF2": 1.1}, "binding per atom, against free atoms": {"r²SCAN+rVV10": 2.94, "PBEsol": 3.05, "rev-vdW-DF2": 2.5, "HSE06+D3(BJ)": 2.46}, "binding against two clusters, of 4 and 2 atoms": {"r²SCAN+rVV10": 1.09, "PBEsol": 1.03, "rev-vdW-DF2": 0.83, "HSE06+D3(BJ)": 1.03}, "binding against two clusters, of 3 and 3 atoms": {"r²SCAN+rVV10": 1.45, "PBEsol": 1.21, "rev-vdW-DF2": 1.44}}, "agreement_on_the_sign": {"heaped less flat, for the whole cluster (positive if flat is lower)": "too close to tell, as a value is within 0.05 eV of zero", "binding per atom, against lone adatoms": "all 4 methods agree"}, "reacted_over_the_lowest_intact_in_r²SCAN+rVV10_eV": -1.9, "structures_in_r²SCAN+rVV10": {"surface_cell_ang": [[10.87, 0.0], [0.0, 10.87]], "flat": {"shape": "planar", "raised_atoms": 0, "distances_between_neighbours_ang": [2.26, 2.33, 2.37, 2.37, 2.49, 2.5, 2.5, 2.52, 2.61], "each_atom's_nearest_in_the_slab_ang": ["Si 2.45, Si 2.51, Si 2.66, Si 2.73", "H 1.67, Si 2.31", "Si 2.26, Si 2.31, Si 2.44", "H 1.66, Si 2.37", "Si 2.26, Si 2.52, Si 2.54", "H 1.74, Si 2.40, Si 2.44"], "heights_over_the_clean_slab's_highest_atom_but_H_ang": [-2.0, -0.29, -1.7, -0.23, -1.74, -0.55], "largest_move_of_a_slab_atom_but_H_ang": 0.66, "bader_charge_e": -0.39, "atoms'_Hirshfeld_moments_muB": [0.0, 0.0, 0.0, 0.0, 0.0, 0.0], "moment_of_the_cell_muB": 0.0, "highest_filled_and_lowest_empty_level_on_the_mesh_from_the_vacuum_eV": [-4.54, -3.93], "binding_within_the_cluster_lifted_off_and_frozen_eV": 10.89, "binding_of_that_frozen_cluster_to_the_slab_eV": 6.59, "distance_to_its_periodic_image_ang": 6.8, "atoms_from_its_middle_ang": ["Cu 2.62 1.89 -0.92", "Cu 0.81 1.83 0.80", "Cu 0.92 0.06 -0.61", "Cu -0.94 -0.10 0.85", "Cu -0.68 -1.86 -0.66", "Cu -2.73 -1.82 0.54"], "nearest_slab_atoms_ang": ["H -2.28 0.83 1.15", "H 0.53 3.43 1.14", "H -4.33 -2.37 0.96", "Si 2.46 -1.25 -1.61", "Si -0.40 -3.88 -1.63", "Si 0.91 0.33 -2.91", "Si 0.24 3.72 -0.41", "Si -2.56 1.05 -0.43", "Si -3.20 -0.91 -1.63", "Si -4.96 -1.94 -0.43", "Si -0.58 1.77 -1.50", "Si 4.96 1.60 -1.60", "Si 3.58 3.03 -2.94", "Si 1.52 -3.02 -0.32", "Si -1.75 -2.33 -2.92", "H -1.91 -4.18 1.31", "Si 2.16 4.42 -1.61", "H 0.80 -2.10 1.57", "Si 4.18 -0.28 -0.33", "H 3.15 0.44 1.50", "O 1.40 -2.82 1.31", "O 3.94 -0.08 1.29", "O -2.10 -5.10 1.06"]}, "heaped": {"shape": "three-dimensional", "raised_atoms": 2, "distances_between_neighbours_ang": [2.33, 2.33, 2.37, 2.37, 2.38, 2.39, 2.44, 2.47, 2.47, 2.49], "each_atom's_nearest_in_the_slab_ang": ["H 1.67, Si 2.35, Si 2.51", "H 1.67, Si 2.46", "Si 2.27, Si 2.35, Si 2.50", "H 1.71, Si 2.40, Si 2.52", "Si 2.28, Si 2.32, Si 2.38", "O 2.14, O 2.25, H 2.45"], "heights_over_the_clean_slab's_highest_atom_but_H_ang": [-0.35, -0.04, -1.75, -0.33, -1.92, 0.24], "largest_move_of_a_slab_atom_but_H_ang": 0.49, "atoms'_Hirshfeld_moments_muB": [0.0, 0.0, 0.0, 0.0, 0.0, 0.0], "moment_of_the_cell_muB": 0.0, "highest_filled_and_lowest_empty_level_on_the_mesh_from_the_vacuum_eV": [-3.85, -3.61], "binding_within_the_cluster_lifted_off_and_frozen_eV": 11.31, "binding_of_that_frozen_cluster_to_the_slab_eV": 6.3, "distance_to_its_periodic_image_ang": 6.7, "atoms_from_its_middle_ang": ["Cu 0.85 2.18 0.34", "Cu -0.54 0.16 0.65", "Cu -0.65 -1.47 -1.06", "Cu -2.49 -1.36 0.36", "Cu 0.91 0.31 -1.23", "Cu 1.92 0.19 0.94"], "nearest_slab_atoms_ang": ["H -1.71 1.33 0.77", "H 1.25 3.78 0.64", "H -4.14 -1.70 0.65", "O 4.01 0.63 0.76", "O 1.82 -2.05 0.88", "Si 0.12 -3.37 -2.03", "Si 1.39 0.88 -3.38", "Si 2.89 -0.58 -2.07", "Si -1.26 -1.79 -3.31", "Si 0.85 4.22 -0.84", "Si -0.05 2.34 -2.00", "Si -4.58 -1.32 -0.84", "H 0.88 -2.01 1.15", "Si -1.95 1.53 -0.82", "Si -2.71 -0.39 -1.96", "H -1.47 -3.63 0.82", "H 4.33 1.41 1.21", "Si 1.93 -2.35 -0.80", "Si 4.61 0.36 -0.82"]}, "reacted": {"shape": "three-dimensional", "distances_between_neighbours_ang": [2.37, 2.41, 2.42, 2.46, 2.5, 2.51, 2.55, 2.56, 2.57, 2.64, 2.97], "each_atom's_nearest_in_the_slab_ang": ["Si 2.31, Si 2.42, Si 2.58", "Si 2.30, Si 2.41, Si 2.53, Si 2.61", "Si 2.37, Si 2.41", "Si 2.38, Si 2.44, Si 2.56, Si 2.64", "Si 2.40, Si 2.42, Si 2.44, Si 2.46, Si 2.49, Si 2.52", "Si 2.24, Si 2.32, Si 2.45"], "heights_over_the_clean_slab's_highest_atom_but_H_ang": [-1.6, -2.86, -3.17, -2.65, -1.59, -1.06], "slab_bonds_parted": {"Si–Si": 3}, "largest_move_of_a_slab_atom_but_H_ang": 2.81, "bader_charge_e": -0.13, "atoms'_Hirshfeld_moments_muB": [0.0, 0.0, 0.0, 0.0, 0.0, 0.0], "moment_of_the_cell_muB": 0.0, "highest_filled_and_lowest_empty_level_on_the_mesh_from_the_vacuum_eV": [-4.65, -3.74], "distance_to_its_periodic_image_ang": 6.8, "atoms_from_its_middle_ang": ["Cu -1.35 0.41 0.56", "Cu -1.14 -1.70 -0.71", "Cu 0.54 -0.05 -1.01", "Cu -0.30 2.32 -0.49", "Cu 1.16 -1.95 0.56", "Cu 1.09 0.97 1.09"], "nearest_slab_atoms_ang": ["Si 2.29 -0.55 2.21", "Si -0.97 -2.88 1.26", "Si -0.23 -0.76 2.21", "Si 2.42 1.90 -0.57", "Si 1.11 -2.15 -1.95", "Si 1.22 3.36 -1.99", "Si 2.49 -3.55 -0.64", "Si -2.77 -3.47 -0.62", "Si -1.66 0.50 -1.84", "Si -0.26 4.75 -0.66", "Si 3.64 -2.01 0.79", "Si -2.08 3.80 0.61", "Si -3.08 1.97 -0.55", "Si 0.78 -4.53 0.74", "Si -0.27 1.93 -3.24", "Si 2.43 -0.82 -3.35", "H -1.73 3.52 2.03", "H 3.31 2.67 2.64", "Si -0.24 -3.46 -3.36", "Si -3.02 -0.77 -3.29", "Si 3.74 0.54 -1.99"]}}, "states_in_HSE06+D3(BJ)": {"flat": {"moment_of_the_cell_muB": 0.0, "highest_filled_and_lowest_empty_level_on_the_mesh_from_the_vacuum_eV": [-4.48, -3.74]}, "heaped": {"moment_of_the_cell_muB": 0.0, "highest_filled_and_lowest_empty_level_on_the_mesh_from_the_vacuum_eV": [-3.77, -3.4]}, "clean slab": {"band_edges_from_the_vacuum_on_a_2x2_mesh_through_Gamma_eV": [-5.15, -3.41]}, "D3's_part_of_heaped_less_flat_which_can_jump_with_coordination_eV": 0.15}, "lone_adatom": {"binding_against_the_free_atom_eV": {"r²SCAN+rVV10": 2.33, "PBEsol": 2.64, "rev-vdW-DF2": 1.83, "HSE06+D3(BJ)": 1.83}, "in_r²SCAN+rVV10": {"each_atom's_nearest_in_the_slab_ang": ["Si 2.37, Si 2.37, Si 2.40, Si 2.40, Si 2.41, Si 2.51"], "heights_over_the_clean_slab's_highest_atom_but_H_ang": [-3.03], "largest_move_of_a_slab_atom_but_H_ang": 0.09, "bader_charge_e": -0.01, "atoms'_Hirshfeld_moments_muB": [0.0], "moment_of_the_cell_muB": 0.0, "work_function_eV": 3.44}}, "free_atom's_unpaired_electrons": {"r²SCAN+rVV10": 1.0, "PBEsol": 1.0, "rev-vdW-DF2": 1.0, "HSE06+D3(BJ)": 1.0}, "bulk_metal_cohesive_energy_eV": {"r²SCAN+rVV10": 4.14, "PBEsol": 4.08, "rev-vdW-DF2": 3.6}, "clean_slab_in_r²SCAN+rVV10": {"band_edges_from_the_vacuum_on_a_2x2_mesh_through_Gamma_eV": [-4.86, -3.55]}, "other_runs": "Those of the lone adatom, the clean slab and the other references are in this pair's record of two atoms, and each smaller cluster's in its own.", "notes_on_the_results": {"doubts": ["The lone adatom lies 3.0 Å below the slab's highest atom but H, and so in the surface or a hollow of it.", "An atom of the flat cluster of 5 lies 2.1 Å below the slab's highest atom but H, and so in the surface or a hollow of it.", "An atom of the heaped cluster of 5 lies 1.9 Å below the slab's highest atom but H, and so in the surface or a hollow of it.", "An atom of the flat cluster lies 2.0 Å below the slab's highest atom but H, and so in the surface or a hollow of it.", "An atom of the heaped cluster lies 1.9 Å below the slab's highest atom but H, and so in the surface or a hollow of it.", "In r²SCAN+rVV10 the lone adatom has sunk into the surface, while 4 of the 6 atoms of the cluster that the energies use lie over 1.5 Å higher. So its bindings against lone adatoms include the cost of bringing those up, and don't say how atoms bind when they meet on top of the surface.", "With 3, 4, 5 and 6 Cu a reacted structure lies lower in r²SCAN+rVV10, so the intact ones that the energies use are only metastable."]}, "run_times": ["relaxations with a learned potential, and not DFT, 5 runs (90 atoms): 1 to 53 s each on one shared H100.", "search for a cluster's structures on the learned potential PET-MAD-S v1.6.0 (90 atoms): 874 s on 8 vCPUs (AMD EPYC).", "search for a cluster's structures on the learned potential PET-OMat-S v1.0.0 (90 atoms): 703 s on 8 vCPUs (AMD EPYC).", "r²SCAN+rVV10 points of a first look at a cluster, in the DFT code, 14 runs (90 atoms): 80 to 260 s each on 8 vCPUs (AMD EPYC, AMD EPYC 9755, Intel Xeon).", "r²SCAN+rVV10 points of a first look at a cluster (first steps chosen on PET-MAD-S v1.6.0, corrected to them), in the DFT code, 11 runs (90 atoms): 82 to 375 s each on 8 vCPUs (AMD EPYC, AMD EPYC 9755, Intel Xeon).", "r²SCAN+rVV10 points of a first look at a cluster (first steps chosen on PET-OMat-S v1.0.0, corrected to them), in the DFT code, 8 runs (90 atoms): 105 to 203 s each on 8 vCPUs (AMD EPYC, AMD EPYC 9755, Intel Xeon).", "r²SCAN+rVV10 points that relax a cluster (first steps chosen on PET-MAD-S v1.6.0, corrected to them), in the DFT code, 5 runs (90 atoms): 32 to 115 s each on 8 vCPUs (AMD EPYC 9755, Intel Xeon).", "r²SCAN+rVV10 points that relax a cluster, in the DFT code, 3 runs (90 atoms): 45 to 133 s each on 8 vCPUs (AMD EPYC, Intel Xeon).", "r²SCAN+rVV10 points that relax a cluster (first steps chosen on PET-OMat-S v1.0.0, corrected to them), in the DFT code, 2 runs (90 atoms): 44 to 69 s each on 8 vCPUs (AMD EPYC, Intel Xeon).", "r²SCAN+rVV10 points that relax a cluster, with the search for lower states (first steps chosen on PET-MAD-S v1.6.0, corrected to them), in the DFT code, 3 runs (90 atoms): 305 to 651 s each on 16 vCPUs (AMD EPYC, Intel Xeon).", "r²SCAN+rVV10 points that relax a cluster, with the search for lower states (first steps chosen on PET-OMat-S v1.0.0, corrected to them), in the DFT code, 2 runs (90 atoms): 279 to 877 s each on 16 vCPUs (AMD EPYC, Intel Xeon).", "r²SCAN+rVV10 points that relax a cluster, with the search for lower states, in the DFT code (90 atoms): 369 s on 16 vCPUs (AMD EPYC).", "search for a cluster's structures at the lone adatom's depth, on the learned potential PET-MAD-S v1.6.0 (90 atoms): 275 s on 16 vCPUs (AMD EPYC).", "search for a cluster's structures at the lone adatom's depth, on the learned potential PET-OMat-S v1.0.0 (90 atoms): 317 s on 16 vCPUs (Intel Xeon).", "PBEsol points that relax a cluster, with the search for lower states (first steps chosen on PET-MAD-S v1.6.0, corrected to them), in the DFT code, 2 runs (90 atoms): 144 to 167 s each on 16 vCPUs (AMD EPYC, Intel Xeon).", "rev-vdW-DF2 points that relax a cluster, with the search for lower states (first steps chosen on PET-MAD-S v1.6.0, corrected to them), in the DFT code, 2 runs (90 atoms): 208 to 281 s each on 16 vCPUs (AMD EPYC, AMD EPYC 9755).", "HSE06+D3(BJ) single point of a cluster on its slab, with the search for lower states, in the DFT code, 2 runs (90 atoms): 44 to 46 s each on one H100.", "r²SCAN+rVV10 single points of a cluster lifted off its slab, with the search for lower states, in the DFT code, 2 runs (6 atoms): 124 to 201 s each on 8 vCPUs (AMD EPYC 9755)."]}